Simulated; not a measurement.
{"series": "Ordered monolayers: R–PO(OH)₂ → RPO₃H* + H*; bare α-Al₂O₃(0001); 2.04 molecules per nm²", "what_changes": "the tail", "about": "These values are gathered from the members' own records, and the series may have further members that aren't given here. A pair of members is compared in the methods that have both. The methods disagree on it if two put it in opposite orders, each by more than any stated margin, and it's otherwise too close to tell if one is within that margin. Signs are counted likewise. A percentage is null where the mean size is within the margin. Agreement between methods doesn't show that they're right.", "quantities": [{"quantity": "the energy of the equation, per molecule, in eV", "methods_and_checks": ["Plane-wave PAW DFT in VASP 6.6.1, at 0 K with no vibrations. rev-vdW-DF2 relaxed the structures, and r²SCAN+rVV10, optB88-vdW and BEEF-vdW are single points on those. These calculations missed our marks against measured monolayers, as their changes of work function are off by 69 to 87%, mostly too negative, and their energies are unchecked. A second, harder search of 55 random layers found a packing over 0.1 eV lower for 3 of them, by up to 0.3 eV (16%). It moved their changes of work function, which depend strongly on the packing, by about 0.14 eV (12%) on average, and by up to 1.6 eV."], "members": [{"member": "R = 1H,1H,2H,2H-perfluorohexyl", "note": "Protons moved as it relaxed. In each cell the molecules have given 4 to the face, where by the equation they give 2. The values are of the relaxed structure. One of the face's Al has moved by 0.9 Å under the layer, and the values include that change of the face.", "rev-vdW-DF2": -4.54, "r²SCAN+rVV10": -4.77, "optB88-vdW": -4.96, "BEEF-vdW": -4.35}, {"member": "R = pentafluorophenyl", "note": "Protons moved as it relaxed. In each cell the molecules have given 4 to the face, where by the equation they give 2. The values are of the relaxed structure. One of the face's Al has moved by 0.8 Å under the layer, and the values include that change of the face.", "rev-vdW-DF2": -4.46, "r²SCAN+rVV10": -4.66, "optB88-vdW": -4.76, "BEEF-vdW": -4.23}, {"member": "R = 1H,1H,2H,2H-perfluorodecyl", "note": "Protons moved as it relaxed. In each cell the molecules have given 4 to the face, where by the equation they give 2. The values are of the relaxed structure. One of the face's Al has moved by 0.9 Å under the layer, and the values include that change of the face.", "rev-vdW-DF2": -4.73, "r²SCAN+rVV10": -4.99, "optB88-vdW": -5.31, "BEEF-vdW": -4.66}], "agreement": {"margin": 0.1, "all methods": {"on_each_member's_sign": {"agree": 3, "disagree": 0}, "on_each_pair's_order": {"agree": 2, "disagree": 0, "too_close_to_tell": 1}}, "r²SCAN+rVV10 against rev-vdW-DF2": {"on_each_member's_sign": {"agree": 3, "disagree": 0}, "on_each_pair's_order": {"agree": 2, "disagree": 0, "too_close_to_tell": 1}, "mean_difference": -0.23, "mean_absolute_difference_as_percent_of_the_mean_size": 5.0, "mean_absolute_difference_in_changes_between_members_as_percent_of_their_mean_size": 22.2}, "optB88-vdW against rev-vdW-DF2": {"on_each_member's_sign": {"agree": 3, "disagree": 0}, "on_each_pair's_order": {"agree": 2, "disagree": 0, "too_close_to_tell": 1}, "mean_difference": -0.433, "mean_absolute_difference_as_percent_of_the_mean_size": 9.5, "mean_absolute_difference_in_changes_between_members_as_percent_of_their_mean_size": 103.7}, "BEEF-vdW against rev-vdW-DF2": {"on_each_member's_sign": {"agree": 3, "disagree": 0}, "on_each_pair's_order": {"agree": 2, "disagree": 0, "too_close_to_tell": 1}, "mean_difference": 0.163, "mean_absolute_difference_as_percent_of_the_mean_size": 3.6, "mean_absolute_difference_in_changes_between_members_as_percent_of_their_mean_size": 59.3}}}, {"quantity": "the change of work function, in eV", "methods_and_checks": ["Plane-wave PAW DFT in VASP 6.6.1, at 0 K with no vibrations. rev-vdW-DF2 relaxed the structures, and r²SCAN+rVV10, optB88-vdW and BEEF-vdW are single points on those. These calculations missed our marks against measured monolayers, as their changes of work function are off by 69 to 87%, mostly too negative, and their energies are unchecked. A second, harder search of 55 random layers found a packing over 0.1 eV lower for 3 of them, by up to 0.3 eV (16%). It moved their changes of work function, which depend strongly on the packing, by about 0.14 eV (12%) on average, and by up to 1.6 eV."], "members": [{"member": "R = 1H,1H,2H,2H-perfluorohexyl", "note": "Protons moved as it relaxed. In each cell the molecules have given 4 to the face, where by the equation they give 2. The values are of the relaxed structure. One of the face's Al has moved by 0.9 Å under the layer, and the values include that change of the face.", "rev-vdW-DF2": 0.3, "r²SCAN+rVV10": 0.37, "optB88-vdW": 0.3, "BEEF-vdW": 0.37}, {"member": "R = pentafluorophenyl", "note": "Protons moved as it relaxed. In each cell the molecules have given 4 to the face, where by the equation they give 2. The values are of the relaxed structure. One of the face's Al has moved by 0.8 Å under the layer, and the values include that change of the face.", "rev-vdW-DF2": 1.07, "r²SCAN+rVV10": 1.12, "optB88-vdW": 1.09, "BEEF-vdW": 1.17}, {"member": "R = 1H,1H,2H,2H-perfluorodecyl", "note": "Protons moved as it relaxed. In each cell the molecules have given 4 to the face, where by the equation they give 2. The values are of the relaxed structure. One of the face's Al has moved by 0.9 Å under the layer, and the values include that change of the face.", "rev-vdW-DF2": 0.2, "r²SCAN+rVV10": 0.27, "optB88-vdW": 0.2, "BEEF-vdW": 0.27}], "agreement": {"margin": 0.3, "all methods": {"on_each_member's_sign": {"agree": 1, "disagree": 0, "too_close_to_tell": 2}, "on_each_pair's_order": {"agree": 2, "disagree": 0, "too_close_to_tell": 1}}, "r²SCAN+rVV10 against rev-vdW-DF2": {"on_each_member's_sign": {"agree": 1, "disagree": 0, "too_close_to_tell": 2}, "on_each_pair's_order": {"agree": 2, "disagree": 0, "too_close_to_tell": 1}, "mean_difference": 0.0633, "mean_absolute_difference_as_percent_of_the_mean_size": 12.1, "mean_absolute_difference_in_changes_between_members_as_percent_of_their_mean_size": 2.3}, "optB88-vdW against rev-vdW-DF2": {"on_each_member's_sign": {"agree": 1, "disagree": 0, "too_close_to_tell": 2}, "on_each_pair's_order": {"agree": 2, "disagree": 0, "too_close_to_tell": 1}, "mean_difference": 0.00667, "mean_absolute_difference_as_percent_of_the_mean_size": 1.3, "mean_absolute_difference_in_changes_between_members_as_percent_of_their_mean_size": 2.3}, "BEEF-vdW against rev-vdW-DF2": {"on_each_member's_sign": {"agree": 1, "disagree": 0, "too_close_to_tell": 2}, "on_each_pair's_order": {"agree": 2, "disagree": 0, "too_close_to_tell": 1}, "mean_difference": 0.08, "mean_absolute_difference_as_percent_of_the_mean_size": 15.3, "mean_absolute_difference_in_changes_between_members_as_percent_of_their_mean_size": 3.4}}}]}